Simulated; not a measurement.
{"property": "nucleation of a metal on a surface: a small cluster, flat against heaped", "metal": "Ta", "atoms": 4, "substrate": "α-cristobalite SiO₂(101) with 4.9 single silanols per nm²", "series": ["Ta clusters on α-cristobalite SiO₂(101) with 4.9 single silanols per nm², by the number of atoms", "Clusters of 4 atoms on α-cristobalite SiO₂(101) with 4.9 single silanols per nm², by the metal", "Clusters of 4 Ta atoms, by the substrate"], "slab": "The slab was cut from the bulk crystal, with two sheets of tetrahedra. Its lowest layers are held at the bulk's places, and their cut bonds are capped with H. Its top was annealed with the learned potential PET-MAD-S 1.6, and r²SCAN+rVV10 then chose among several forms. Its cell has 112 atoms.", "method": "Plane-wave PAW DFT, with a dipole correction, a 2×2 k-mesh and 0.03 eV of Gaussian smearing, from which the energies are extrapolated to none. r²SCAN+rVV10 (cutoff 570 eV) chose the structures. PBEsol (510 eV) and rev-vdW-DF2 (510 eV) relaxed those again wherever they give a value, with no wider search. All are on r²SCAN+rVV10's lattice. HSE06+D3(BJ) (510 eV) gives single points on r²SCAN+rVV10's structures. In the DFT code each final energy had a search for lower electronic states with collinear spins, which doesn't try every magnetic order. There is no spin–orbit, zero-point or thermal term, and no vibrations were calculated. The free atom is in each method's lowest state, which needn't be the real atom's.", "search": "The learned potentials PET-MAD-S v1.6.0 and PET-OMat-S v1.0.0 (with D3) and a third one relaxed 530 random, grown and altered starts, and any that split or came within 4.3 Å of its periodic image was dropped. r²SCAN+rVV10 at 450 eV on a 1×1 k-mesh shifted off Γ began to relax 19 of their low structures, and went on with 7, of which 4 had the full settings. A potential also chose some of the relaxations' steps, but every structure here ends on DFT's own forces (at most 0.06 eV/Å, or 0.08 in the other relaxed methods).", "definitions": "A cluster is heaped if an atom sits on top of others, or stands over 1.2 Å above one and clearly further from the slab, so an upright one counts. Any other is called flat, and can be tilted, puckered or even three-dimensional. Either may be a saddle. One under which a bond of the slab has parted counts apart, as reacted. Reactions, alloying and defects weren't searched for. But for their difference, the energies are of the lower of flat and heaped, and a positive binding is a gain.", "known_errors": "This method missed our own marks against measurements. In r²SCAN+rVV10, dimers' binding on metals had a median error of 47% (0.09 eV; always guessing the measured median gives 34%), too strong in 6 of 14, with the right sign in 10 of 11 changes over 0.1 eV. Lone atoms' binding, nearly all on metals, had a median error of 26% (0.53 eV; always guessing the measured median gives 15%), too strong in 21 of 26, with the right sign in 48 of 62 changes over 0.1 eV. Whether the flat cluster of six is the lower gave the observed wetting in 50 of 59 pairs, and wrongly said 'wets' in 9 and 'does not wet' in 0, while guessing that metals alone are wetted gets 50. No nitride, silica or passivated face was among these. A search of twice the effort from another seed, on 25 random pairs of this sort, ended over 0.1 eV lower for 8 of 129 structures and as much higher for 1 (by at most 1.2 eV, or 11% of that one's binding against free atoms). It found 6 forms that the first hadn't, and missed 3. With a denser mesh (and a metal one layer thicker) or a wider sheet, the binding per atom of 12 clusters of four against free atoms moved by at most 0.09 eV (2%). Heaped less flat moved by at most 0.11 eV (10% of its mean size), but for one case whose new search missed the lowest heap, by 2.0 eV.", "doubts": ["Some of these results are doubtful; see the notes after them."], "energies_eV": {"heaped less flat, for the whole cluster (positive if flat is lower)": {"r²SCAN+rVV10": -0.52, "PBEsol": -1.24, "rev-vdW-DF2": -0.88, "HSE06+D3(BJ)": -0.61}, "binding per atom, against lone adatoms": {"r²SCAN+rVV10": 3.39, "HSE06+D3(BJ)": 3.23}, "binding of the last atom, against a lone adatom": {"r²SCAN+rVV10": 4.99}, "energy per atom over the bulk metal": {"r²SCAN+rVV10": 3.69, "PBEsol": 3.5, "rev-vdW-DF2": 3.43}, "binding per atom, against free atoms": {"r²SCAN+rVV10": 4.61, "PBEsol": 5.44, "rev-vdW-DF2": 4.82, "HSE06+D3(BJ)": 4.38}, "binding against two clusters, of 2 and 2 atoms": {"r²SCAN+rVV10": 5.72, "PBEsol": 6.3, "HSE06+D3(BJ)": 5.73}}, "agreement_on_the_sign": {"heaped less flat, for the whole cluster (positive if flat is lower)": "all 4 methods agree", "binding per atom, against lone adatoms": "all 2 methods agree"}, "reacted_over_the_lowest_intact_in_r²SCAN+rVV10_eV": -4.26, "structures_in_r²SCAN+rVV10": {"surface_cell_ang": [[12.86, 0.0], [-2.05, 12.69]], "flat": {"shape": "planar", "raised_atoms": 0, "distances_between_neighbours_ang": [2.44, 2.45, 2.47, 2.48, 2.81], "each_atom's_nearest_in_the_slab_ang": ["O 2.18", "O 2.43, O 2.62", "O 2.12", "O 2.34"], "heights_over_the_clean_slab's_highest_atom_but_H_ang": [0.85, 0.79, 1.32, 1.27], "largest_move_of_a_slab_atom_but_H_ang": 1.04, "bader_charge_e": 1.11, "atoms'_Hirshfeld_moments_muB": [-0.3, 0.5, -0.2, 0.0], "moment_of_the_cell_muB": 0.0, "highest_filled_and_lowest_empty_level_on_the_mesh_from_the_vacuum_eV": [-3.82, -2.86], "binding_within_the_cluster_lifted_off_and_frozen_eV": 14.37, "binding_of_that_frozen_cluster_to_the_slab_eV": 3.55, "distance_to_its_periodic_image_ang": 9.3, "atoms_from_its_middle_ang": ["Ta -0.53 1.31 -0.21", "Ta 0.54 -1.29 -0.27", "Ta -1.82 -0.74 0.26", "Ta 1.81 0.73 0.22"], "nearest_slab_atoms_ang": ["O -3.10 -1.14 -1.38", "O -0.70 1.47 -2.38", "O 3.30 1.82 -1.22", "O 1.63 -3.37 -0.90", "Si -1.93 0.16 -2.14", "O 0.71 -2.01 -2.78", "H -3.06 -2.05 -1.71", "H 4.16 1.99 -0.81", "H -1.49 -3.52 -0.85", "H 2.34 -3.73 -0.35", "Si 1.99 -2.94 -2.45"]}, "heaped": {"shape": "three-dimensional", "raised_atoms": 1, "distances_between_neighbours_ang": [2.51, 2.53, 2.57, 2.59, 2.61, 2.67], "each_atom's_nearest_in_the_slab_ang": ["O 4.33", "O 2.33, O 2.64", "O 2.12", "O 2.33, H 2.61"], "heights_over_the_clean_slab's_highest_atom_but_H_ang": [2.57, 0.07, 1.37, 1.5], "largest_move_of_a_slab_atom_but_H_ang": 1.11, "bader_charge_e": 1.24, "atoms'_Hirshfeld_moments_muB": [0.4, -0.1, -0.4, 0.1], "moment_of_the_cell_muB": 0.0, "highest_filled_and_lowest_empty_level_on_the_mesh_from_the_vacuum_eV": [-3.59, -2.69], "binding_within_the_cluster_lifted_off_and_frozen_eV": 15.85, "binding_of_that_frozen_cluster_to_the_slab_eV": 2.59, "distance_to_its_periodic_image_ang": 10.7, "atoms_from_its_middle_ang": ["Ta 0.64 0.79 1.19", "Ta 0.54 0.66 -1.31", "Ta -1.62 0.04 -0.01", "Ta 0.44 -1.49 0.12"], "nearest_slab_atoms_ang": ["O -3.08 -0.37 -1.49", "O -0.58 2.10 -2.76", "O 1.66 -2.86 -1.32", "H -1.56 -2.56 -1.16", "Si -1.85 0.90 -2.48", "O 0.71 -1.12 -3.25", "H -3.09 -1.30 -1.79", "O 1.90 2.24 -3.26", "H 1.65 -3.83 -1.37", "Si 0.46 2.91 -3.67", "Si 1.94 -2.04 -2.74", "O -1.65 -0.12 -3.78"]}, "reacted": {"shape": "three-dimensional", "distances_between_neighbours_ang": [2.41, 2.5, 2.56, 2.57, 2.66, 2.77], "each_atom's_nearest_in_the_slab_ang": ["H 1.87", "O 2.05, O 2.20", "H 1.90, H 2.10, O 2.21", "H 1.92, O 2.10"], "heights_over_the_clean_slab's_highest_atom_but_H_ang": [3.19, 0.82, 1.69, 1.42], "slab_bonds_parted": {"H–O": 2}, "largest_move_of_a_slab_atom_but_H_ang": 1.02, "bader_charge_e": 2.7, "atoms'_Hirshfeld_moments_muB": [0.1, -0.2, 0.1, 0.0], "moment_of_the_cell_muB": 0.0, "highest_filled_and_lowest_empty_level_on_the_mesh_from_the_vacuum_eV": [-3.32, -2.59], "distance_to_its_periodic_image_ang": 10.3, "atoms_from_its_middle_ang": ["Ta 0.44 0.53 1.41", "Ta 1.33 0.16 -0.96", "Ta -0.46 -1.47 -0.09", "Ta -1.31 0.78 -0.36"], "nearest_slab_atoms_ang": ["H -0.06 -1.24 1.75", "H -2.36 -0.68 0.31", "O 3.04 -0.83 -1.48", "O -0.06 1.62 -1.83", "O -0.45 -2.68 -1.95", "H 0.32 -3.19 -1.62", "O 2.31 0.35 -3.60", "H -4.07 0.57 -1.25", "O -3.78 1.18 -1.95", "Si 3.53 -0.57 -2.98"]}}, "states_in_HSE06+D3(BJ)": {"flat": {"moment_of_the_cell_muB": -2.0, "highest_filled_and_lowest_empty_level_on_the_mesh_from_the_vacuum_eV": [-3.81, -2.52]}, "heaped": {"moment_of_the_cell_muB": 0.0, "highest_filled_and_lowest_empty_level_on_the_mesh_from_the_vacuum_eV": [-3.68, -2.35]}, "clean slab": {"band_edges_from_the_vacuum_on_a_2x2_mesh_through_Gamma_eV": [-9.17, -1.4]}, "D3's_part_of_heaped_less_flat_which_can_jump_with_coordination_eV": 0.13}, "lone_adatom": {"binding_against_the_free_atom_eV": {"r²SCAN+rVV10": 1.22, "HSE06+D3(BJ)": 1.15}, "in_r²SCAN+rVV10": {"each_atom's_nearest_in_the_slab_ang": ["O 2.14, O 2.16"], "heights_over_the_clean_slab's_highest_atom_but_H_ang": [0.55], "largest_move_of_a_slab_atom_but_H_ang": 0.58, "bader_charge_e": 0.31, "atoms'_Hirshfeld_moments_muB": [2.7], "moment_of_the_cell_muB": 3.0, "highest_filled_and_lowest_empty_level_on_the_mesh_from_the_vacuum_eV": [-3.37, -2.01]}}, "free_atom's_unpaired_electrons": {"r²SCAN+rVV10": 3.0, "PBEsol": 3.0, "rev-vdW-DF2": 3.0, "HSE06+D3(BJ)": 3.0}, "bulk_metal_cohesive_energy_eV": {"r²SCAN+rVV10": 8.3, "PBEsol": 8.93, "rev-vdW-DF2": 8.26}, "clean_slab_in_r²SCAN+rVV10": {"band_edges_from_the_vacuum_on_a_2x2_mesh_through_Gamma_eV": [-8.31, -1.59]}, "other_runs": "Those of the lone adatom, the clean slab and the other references are in this pair's record of two atoms, and each smaller cluster's in its own.", "notes_on_the_results": {"doubts": ["Under the flat cluster of 3, a slab atom over 4.5 Å away moved by 0.4 Å, so its energy may include a change of the surface itself.", "Under the flat cluster, a slab atom over 4.5 Å away moved by 1.1 Å, so its energy may include a change of the surface itself.", "With 1, 2, 3 and 4 Ta a reacted structure lies lower in r²SCAN+rVV10, so the intact ones that the energies use are only metastable."]}, "run_times": ["relaxations with a learned potential, and not DFT, 5 runs (116 atoms): 1 to 39 s each on one shared H100.", "search for a cluster's structures on the learned potential PET-MAD-S v1.6.0 (116 atoms): 1,813 s on 8 vCPUs (AMD EPYC).", "search for a cluster's structures on the learned potential PET-OMat-S v1.0.0 (116 atoms): 1,793 s on 8 vCPUs (AMD EPYC).", "r²SCAN+rVV10 points of a first look at a cluster, in the DFT code, 11 runs (116 atoms): 292 to 714 s each on 8 vCPUs (AMD EPYC, Intel Xeon).", "r²SCAN+rVV10 points of a first look at a cluster (first steps chosen on PET-MAD-S v1.6.0, corrected to them), in the DFT code, 4 runs (116 atoms): 387 to 513 s each on 8 vCPUs (AMD EPYC).", "r²SCAN+rVV10 points of a first look at a cluster (first steps chosen on PET-OMat-S v1.0.0, corrected to them), in the DFT code, 4 runs (116 atoms): 356 to 501 s each on 8 vCPUs (AMD EPYC, Intel Xeon).", "r²SCAN+rVV10 points that relax a cluster (first steps chosen on PET-OMat-S v1.0.0, corrected to them), in the DFT code (116 atoms): 853 s on 8 vCPUs (AMD EPYC).", "r²SCAN+rVV10 points that relax a cluster, in the DFT code, 6 runs (116 atoms): 323 to 825 s each on 8 vCPUs (AMD EPYC).", "r²SCAN+rVV10 points that relax a cluster, with the search for lower states, in the DFT code, 4 runs (116 atoms): 498 to 2,500 s each on 16 vCPUs (AMD EPYC).", "PBEsol points that relax a cluster, with the search for lower states, in the DFT code, 2 runs (116 atoms): 452 to 757 s each on 16 vCPUs (AMD EPYC).", "rev-vdW-DF2 points that relax a cluster, with the search for lower states, in the DFT code, 2 runs (116 atoms): 465 to 536 s each on 16 vCPUs (AMD EPYC).", "HSE06+D3(BJ) single point of a cluster on its slab, with the search for lower states, in the DFT code, 2 runs (116 atoms): 81 to 112 s each on one H200.", "r²SCAN+rVV10 single points of a cluster lifted off its slab, with the search for lower states, in the DFT code, 2 runs (4 atoms): 118 to 183 s each on 8 vCPUs (AMD EPYC)."]}